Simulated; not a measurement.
{"series": "Ordered monolayers: R = dodecyl; bare WC(0001), ending in W; 4.55 molecules per nm²", "what_changes": "the head", "about": "These values are gathered from the members' own records, and the series may have further members that aren't given here. A pair of members is compared in the methods that have both. The methods disagree on it if two put it in opposite orders, each by more than any stated margin, and it's otherwise too close to tell if one is within that margin. Signs are counted likewise. A percentage is null where the mean size is within the margin. Agreement between methods doesn't show that they're right.", "quantities": [{"quantity": "the energy of the equation, per molecule, in eV", "methods_and_checks": ["Plane-wave PAW DFT in VASP 6.6.1, at 0 K with no vibrations. rev-vdW-DF2 relaxed the structures, and r²SCAN+rVV10, optB88-vdW and BEEF-vdW are single points on those. These calculations missed our marks against measured monolayers, as their changes of work function are off by 69 to 87%, mostly too negative, and their energies are unchecked. A second, harder search of 55 random layers found a packing over 0.1 eV lower for 3 of them, by up to 0.3 eV (16%). It moved their changes of work function, which depend strongly on the packing, by about 0.14 eV (12%) on average, and by up to 1.6 eV."], "members": [{"member": "R–COOH → RCOO* + ½ H₂", "note": "A carboxylate has bent over, and binds through its carbon too, with two single C–O bonds. Its dipole is unlike the upright form's.", "rev-vdW-DF2": -2.98, "r²SCAN+rVV10": -3.01, "optB88-vdW": -3.37, "BEEF-vdW": -2.05}, {"member": "R–NH₂ → RNH₂*", "rev-vdW-DF2": -2.07, "r²SCAN+rVV10": -2.13, "optB88-vdW": -2.46, "BEEF-vdW": -1.54}, {"member": "R–PO(OH)₂ → RPO₃H* + ½ H₂", "rev-vdW-DF2": -3.86, "r²SCAN+rVV10": -3.96, "optB88-vdW": -4.38, "BEEF-vdW": -3.09}, {"member": "R–SH → RS* + ½ H₂", "rev-vdW-DF2": -3.46, "r²SCAN+rVV10": -3.59, "optB88-vdW": -3.76, "BEEF-vdW": -2.75}], "agreement": {"margin": 0.1, "all methods": {"on_each_member's_sign": {"agree": 4, "disagree": 0}, "on_each_pair's_order": {"agree": 6, "disagree": 0}}, "r²SCAN+rVV10 against rev-vdW-DF2": {"on_each_member's_sign": {"agree": 4, "disagree": 0}, "on_each_pair's_order": {"agree": 6, "disagree": 0}, "mean_difference": -0.08, "mean_absolute_difference_as_percent_of_the_mean_size": 2.6, "mean_absolute_difference_in_changes_between_members_as_percent_of_their_mean_size": 5.8}, "optB88-vdW against rev-vdW-DF2": {"on_each_member's_sign": {"agree": 4, "disagree": 0}, "on_each_pair's_order": {"agree": 6, "disagree": 0}, "mean_difference": -0.4, "mean_absolute_difference_as_percent_of_the_mean_size": 12.9, "mean_absolute_difference_in_changes_between_members_as_percent_of_their_mean_size": 11.3}, "BEEF-vdW against rev-vdW-DF2": {"on_each_member's_sign": {"agree": 4, "disagree": 0}, "on_each_pair's_order": {"agree": 6, "disagree": 0}, "mean_difference": 0.735, "mean_absolute_difference_as_percent_of_the_mean_size": 23.8, "mean_absolute_difference_in_changes_between_members_as_percent_of_their_mean_size": 21.5}}}, {"quantity": "the change of work function, in eV", "methods_and_checks": ["Plane-wave PAW DFT in VASP 6.6.1, at 0 K with no vibrations. rev-vdW-DF2 relaxed the structures, and r²SCAN+rVV10, optB88-vdW and BEEF-vdW are single points on those. These calculations missed our marks against measured monolayers, as their changes of work function are off by 69 to 87%, mostly too negative, and their energies are unchecked. A second, harder search of 55 random layers found a packing over 0.1 eV lower for 3 of them, by up to 0.3 eV (16%). It moved their changes of work function, which depend strongly on the packing, by about 0.14 eV (12%) on average, and by up to 1.6 eV."], "members": [{"member": "R–COOH → RCOO* + ½ H₂", "note": "A carboxylate has bent over, and binds through its carbon too, with two single C–O bonds. Its dipole is unlike the upright form's.", "rev-vdW-DF2": -0.6, "r²SCAN+rVV10": -0.73, "optB88-vdW": -0.52, "BEEF-vdW": -0.48}, {"member": "R–NH₂ → RNH₂*", "rev-vdW-DF2": -2.8, "r²SCAN+rVV10": -2.97, "optB88-vdW": -2.8, "BEEF-vdW": -2.76}, {"member": "R–PO(OH)₂ → RPO₃H* + ½ H₂", "rev-vdW-DF2": -2.88, "r²SCAN+rVV10": -3.05, "optB88-vdW": -2.84, "BEEF-vdW": -2.77}, {"member": "R–SH → RS* + ½ H₂", "rev-vdW-DF2": -2.27, "r²SCAN+rVV10": -2.55, "optB88-vdW": -2.23, "BEEF-vdW": -2.21}], "agreement": {"margin": 0.3, "all methods": {"on_each_member's_sign": {"agree": 4, "disagree": 0}, "on_each_pair's_order": {"agree": 5, "disagree": 0, "too_close_to_tell": 1}}, "r²SCAN+rVV10 against rev-vdW-DF2": {"on_each_member's_sign": {"agree": 4, "disagree": 0}, "on_each_pair's_order": {"agree": 5, "disagree": 0, "too_close_to_tell": 1}, "mean_difference": -0.188, "mean_absolute_difference_as_percent_of_the_mean_size": 8.8, "mean_absolute_difference_in_changes_between_members_as_percent_of_their_mean_size": 6.1}, "optB88-vdW against rev-vdW-DF2": {"on_each_member's_sign": {"agree": 4, "disagree": 0}, "on_each_pair's_order": {"agree": 5, "disagree": 0, "too_close_to_tell": 1}, "mean_difference": 0.04, "mean_absolute_difference_as_percent_of_the_mean_size": 1.9, "mean_absolute_difference_in_changes_between_members_as_percent_of_their_mean_size": 3.3}, "BEEF-vdW against rev-vdW-DF2": {"on_each_member's_sign": {"agree": 4, "disagree": 0}, "on_each_pair's_order": {"agree": 5, "disagree": 0, "too_close_to_tell": 1}, "mean_difference": 0.0825, "mean_absolute_difference_as_percent_of_the_mean_size": 3.9, "mean_absolute_difference_in_changes_between_members_as_percent_of_their_mean_size": 3.9}}}]}